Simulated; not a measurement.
{"formula": "TiV2S4", "space_group": "C2/m", "property": "magnetocrystalline anisotropy and orbital moments", "method": {"name": "r²SCAN with spin–orbit coupling, in the projected form, by second variation, summed by tetrahedra, without the spins' canting", "program": "dft", "known_error": "On 20 ferromagnetic metals in our tests, given their measured structures and orders, it had the measured easy direction for 16 and the anisotropy constant within a factor of two for 10, but another order can reverse its sign. r²SCAN has no unique form for spins that can tilt. On 60 random magnets with small cells, in the DFT code but with smearing, older PAW data and coarser k-meshes, the spin–orbit part in its multicollinear form, which we trust less, differed from the projected form's by a median of 21%, and had the other sign for 6."}, "notes": ["These values belong to the calculated collinear order, which may well not be the real one, and another order would have others.", "In the calculated order, spins are opposed in all of the V–V pairs at 3.26 Å and in none at 3.51 Å. The real crystal's pattern can be another.", "The anisotropy is for 0 K, and includes the dipolar energy. We haven't tested the orbital moments against measurements.", "The remaining notes are on the crystal's structure and ground state.", "Without a U, r²SCAN can turn an insulating sulfide or selenide with moments into a metal, as r²SCAN did GaV₄S₈ in our tests, though most such metals had no gap in HSE06 either.", "r²SCAN can give a metal moments that are too large, or that the real one lacks, and can choose the wrong order."], "values": {"anisotropy_constant_MJ_per_m3": 0.025, "anisotropy_energy_meV_per_magnetic_atom": 0.0094, "easy_axis": "b", "hard_axis": "[1 0 0.88]", "direction_is_clear_of_the_k_point_error": true, "orbital_moments_μB": {"spins along b": {"V": -0.025}, "spins along [0.03 0 1]": {"V": -0.025}}}, "structure": {"cell": {"a": 12.833, "b": 3.506, "c": 6.031, "beta": 118.18}, "sites": [["Ti", "2a", 0, 0, 0], ["V", "4i", 0.2577, 0, 0.2804], ["S", "4i", 0.1204, 0, 0.4514], ["S", "4i", 0.3702, 0, 0.0314]], "relaxed_in": "r²SCAN", "starting_structure": "a guess, made by putting other elements into another crystal's structure, and relaxing or resizing it with learned potentials"}, "ground_state": {"method": "r²SCAN", "program": "dft", "energy_above_hull_meV_per_atom": 33, "magnetic_order": "antiferromagnetic"}, "notes_on_the_results": {"notes": ["Spin–orbit coupling is added to the collinear state by second variation. In r²SCAN the spin moments within atomic spheres are V ±1.92 μB.", "The easiest direction is b. Spins along [0.03 0 1] cost 0.0094 meV per magnetic atom more, and along [1 0 0.88], the hardest, 0.0134. The barrier between the first two is K = 0.0253 MJ/m³, to within about 0.0048 from the k-points and how they are summed.", "In meV per magnetic atom, the energy along [0.03 0 1] less that along b is made of −0.0168 from spin–orbit coupling in second variation with smearing, −0.0036 from removing the smearing and +0.0298 from the dipolar fields between the atoms (without a sample's shape). Half the change in each element's spin–orbit energy is Ti −0.0022, V −0.0171, S +0.0021. That splits what two elements cause together equally between them, and would add up to the first part if second order were exact.", "Orbital moments are means over a site's atoms, projected on orthogonalised (Löwdin) atomic orbitals, in second variation, and positive where parallel to the atom's spin.", "The dipolar part is summed over the spin density of the run without spin–orbit coupling. It leaves out each atom's field on itself, taking an atom to be all the points that lie nearest to it. With touching spheres as the atoms, it would be +0.0288 meV per magnetic atom, in place of +0.0298.", "In its projected form, r²SCAN sees the spin density only along the direction that is being tested, so a tilt of the spins away from that direction has no exchange field. Symmetry lets the spins cant when they lie along some of these directions. The projected form leaves out the energy of that canting, which can exceed the whole anisotropy, and reverse its sign.", "The finest k-mesh has 3,072 points. The directions' energies are summed on it by tetrahedra, which have no smearing but converge more slowly with the k-mesh. The density, the spin and orbital moments and the elements' shares have a Gaussian smearing of 0.1 eV. The PAW data and the cutoff, of 429 eV, are the defaults of the DFT code."]}, "run_times": {"this_property": ["r²SCAN single point (7 atoms, 384 k-points, spin-polarised): 26 s on 4 vCPUs (Intel Xeon).", "NumPy and SciPy, dipolar sum over the spin density: 3 s on 4 vCPUs (Intel Xeon).", "r²SCAN single point with force-theorem magnetic anisotropy, continued from the converged state, 2 runs (7 atoms, 384 k-points, spin-polarised): 65 s and 3.9 min (3,072-point k-mesh for the non-self-consistent bands) on 4 vCPUs (Intel Xeon).", "Together these used 22 vCPU-minutes."]}}